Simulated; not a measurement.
{"formula": "Mn3Ga4", "space_group": "C2/m", "property": "magnetic ground state among collinear orders", "method": {"name": "r²SCAN", "program": "dft", "known_error": "On metals of V to Ni other than oxides and halides in our tests, it told rightly whether a magnet has a net moment or is an antiferromagnet in 82 of 96, made strong magnets' net moments 14% too large on average, and gave moments to 13 of 22 that have no magnetic order. Its competing phases and elements may have used any of our builds. Put on one zero, their energies agreed within 0.13 meV per atom in nine of ten, but about one magnetic run in fifty ended in another state."}, "notes": ["The moments are spins alone, and a site's is that within a sphere whose radius is about 0.4 of its atom's shortest bond.", "A label such as Mn1 counts that element's sites, in the structure's order.", "Plain r²SCAN's moments in the antiferromagnetic metals that we tested were about right where the measured ones are large, but 1 to 2 μB too high where those are about 2 μB or less. Plain r²SCAN also gives moments, small or large, to many metals that have no magnetic order.", "r²SCAN's large moments on Mn made several metals' volumes over 5% too large in our tests."], "caution": "Some of these results are doubtful; see the notes after them.", "values": {"magnetic_order": "antiferromagnetic", "kind_of_order_is_decided_in_this_method": true, "net_moment_μB_per_formula_unit": 0.0, "site_moments_μB": {"Mn1": [3.3, -3.3], "Mn2": [3.24, -3.24], "Mn3": [3.36, -3.36], "Mn4": [3.22, -3.22, 3.17, -3.17], "Ga3": [0.12, -0.12, 0.0], "Ga4": [0.1, -0.1, 0.0]}, "list_of_orders": [{"order": "the ground state's order (spins opposed in none of the Mn1–Mn4 pairs at 2.66 Å, none of the Mn2–Mn4 pairs at 2.79 Å, none of the Mn3–Mn3 pairs at 2.84 Å and half of the Mn3–Mn4 pairs at 2.85 Å)", "energy_meV_per_magnetic_atom": -34}, {"order": "spins opposed in none of the Mn1–Mn4 pairs at 2.66 Å, none of the Mn2–Mn4 pairs at 2.79 Å, all of the Mn3–Mn3 pairs at 2.84 Å and none of the Mn3–Mn4 pairs at 2.85 Å", "energy_meV_per_magnetic_atom": -25}, {"order": "spins opposed in half of the Mn1–Mn4 pairs at 2.66 Å, none of the Mn2–Mn4 pairs at 2.79 Å, all of the Mn3–Mn3 pairs at 2.84 Å and none of the Mn3–Mn4 pairs at 2.85 Å", "energy_meV_per_magnetic_atom": -19.1}, {"order": "parallel spins", "energy_meV_per_magnetic_atom": 0}, {"order": "spins opposed in all of the Mn1–Mn4 pairs at 2.66 Å, none of the Mn2–Mn4 pairs at 2.79 Å, all of the Mn3–Mn3 pairs at 2.84 Å and none of the Mn3–Mn4 pairs at 2.85 Å", "energy_meV_per_magnetic_atom": 12.4}]}, "structure": {"cell": {"a": 10.341, "b": 8.022, "c": 8.015, "beta": 106.83}, "sites": [["Mn", "2a", 0, 0, 0], ["Mn", "4i", 0.2326, 0, 0.6347], ["Mn", "4i", 0.4915, 0, 0.3181], ["Mn", "8j", 0.1346, 0.209, 0.849], ["Ga", "4i", 0.0335, 0, 0.3457], ["Ga", "4i", 0.2751, 0, 0.0623], ["Ga", "8j", 0.1107, 0.2878, 0.158], ["Ga", "8j", 0.1448, 0.2986, 0.5456]], "relaxed_in": "r²SCAN", "starting_structure": "a guess, made by putting other elements into another crystal's structure, and relaxing or resizing it with learned potentials"}, "ground_state": {"method": "r²SCAN", "program": "dft", "energy_above_hull_meV_per_atom": 58}, "notes_on_the_results": {"notes": ["By their coarse meshes of k-points, the list's energies can be several meV off.", "Spins are parallel out to 2.79 Å, and opposed in half of the Mn3–Mn4 pairs at 2.82 Å and in none of the Mn3–Mn3 pairs at 2.87 Å.", "This is the lowest state found from 70 collinear starts. The list's distances and energies, per Mn, are from rougher runs with fewer k-points, on the structure relaxed from parallel spins. With the two compared states relaxed and with the full k-points, this state lies 39 meV per Mn below parallel spins. The list leaves out further states, from −11.5 up.", "In its magnetic order, a distortion shifts atoms by up to 0.06 Å, which is averaged out in the structure that is given."]}}